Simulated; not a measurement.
{"formula": "Li3CmS3", "space_group": "R-3", "property": "effective masses", "method": {"name": "r²SCAN without spin–orbit coupling or phonons, as the bare bands' conductivity masses, averaged over each edge's carriers at 300 K", "program": "The DFT code and BoltzTraP2 26.3.1", "known_error": "We have no test on magnets or on bands as narrow as its electrons', whose masses depend strongly on the functional, and whose real carriers often hop as small polarons."}, "notes": ["A carrier's mass is the harmonic mean over directions.", "The distance to the next band is the least at one k-point, among the states within 0.1 eV of the edge.", "The moments are held in their order, which a real crystal may have lost at 300 K. Another order, even of nearly the same energy, can halve or double a heavy mass.", "In reality an actinide's 5f bands are much changed by spin–orbit coupling and by correlation, which are left out, so the figures for any edge that is made of them are only a rough guide.", "Coordinates of k are in the reciprocal axes of the conventional cell.", "The remaining notes are on the crystal's structure and ground state.", "Nearly all the compounds of Cm from which the hull is built are copies of like elements' compounds, so a missing competing phase is likelier than usual.", "The gap in r²SCAN is typically 20 to 30% too narrow, by our tests.", "With spin–orbit coupling a gap in r²SCAN is usually too narrow, so it needn't be nearer the real one than the gap without.", "r²SCAN can choose the wrong magnetic order, or give one to a crystal that really has none."], "caution": "Some of these results are doubtful; see the notes after them.", "structure": {"cell": {"a": 7.04, "c": 19.613}, "sites": [["Li", "18f", 0.0101, 0.3062, 0.1223], ["Cm", "6c", 0, 0, 0.3335], ["S", "18f", 0.0041, 0.3641, 0.915]], "relaxed_in": "r²SCAN", "starting_structure": "a guess, made by putting other elements into another crystal's structure, with its cell estimated from like compounds, by learned potentials and a fit to DFT's volumes"}, "values": {"electron_mass_mₑ": 11, "electron_masses_by_direction_mₑ": {"in the ab plane": 7.9, "along c": 45}, "electron_density_of_states_mass_mₑ": 18, "effective_density_of_conduction_states_at_300_K_per_cm3": 1.9e+21, "conduction_bottom_at": "zone-boundary point k = (0, 0.5, 1)", "distance_to_the_next_conduction_band_of_its_spin_eV": 0.04, "hole_mass_mₑ": 1.6, "hole_masses_by_direction_mₑ": {"in the ab plane": 2.5, "along c": 0.89}, "hole_density_of_states_mass_mₑ": 2.2, "effective_density_of_valence_states_at_300_K_per_cm3": 8.2e+19, "valence_top_at": "Γ", "distance_to_the_next_valence_band_of_its_spin_eV": 0.01}, "ground_state": {"method": "r²SCAN", "program": "dft", "energy_above_hull_meV_per_atom": 12, "magnetic_order": "antiferromagnetic"}, "notes_on_the_results": {"notes": ["HSE06 puts the conduction bottom at zone-boundary point k = (0.5, 0, 0.5), so the electrons' masses may differ from these."]}, "run_times": {"this_property": ["r²SCAN single point with band energies, 7 runs (14 atoms, 162 k-points, spin-polarised): from 25 s (bands at 40 k-points) to 2.5 min (bands at 320 k-points) on 16 vCPUs, summing to 9.5 min.", "BoltzTraP2, band interpolation and Boltzmann transport (14 atoms, 20 bands, 564 irreducible k-points): 38 s on 4 vCPUs (AMD EPYC).", "Together these used 2.6 vCPU-hours."]}}